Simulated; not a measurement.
{"formula": "MgSiF6", "space_group": "Fm-3m", "property": "electric field gradients and quadrupole couplings", "method": {"name": "r²SCAN", "program": "dft", "known_error": "In our tests on 74 crystals, 83 quadrupole couplings of various elements lay typically 10% from the measured ones, and within 25% four times in five, though small ones can be far off."}, "notes": ["The gradients are for atoms at rest. Vzz is the tensor's principal value of largest size.", "The remaining notes are on the crystal's structure and ground state.", "The gap of a halide in r²SCAN is typically 25 to 35% too narrow, by our tests."], "caution": "The crystal's structure or ground state is in some doubt; see the notes after the results.", "values": {"sites": {"Mg": {"Vzz_1e21_V_per_m2": 0.0}, "Si": {"Vzz_1e21_V_per_m2": 0.0}, "F": {"Vzz_1e21_V_per_m2": 14.6, "asymmetry": 0.0, "Vzz_axis": "along ⟨100⟩ (towards a neighbouring Si)"}}}, "structure": {"cell": {"a": 7.315}, "sites": [["Mg", "4a", 0, 0, 0], ["Si", "4b", 0.5, 0.5, 0.5], ["F", "24e", 0.2694, 0, 0]], "relaxed_in": "r²SCAN", "starting_structure": "a guess, made by putting other elements into a structure that a learned potential had relaxed, and scaling its cell"}, "ground_state": {"method": "r²SCAN", "program": "dft", "energy_above_hull_meV_per_atom": 9, "magnetic_order": "none"}, "notes_on_the_results": {"notes": ["Among the atoms of F, Vzz lies along 3 different directions.", "By Löwdin's projections, F's p orbital along the axis of Vzz holds 1.81 electrons, and the two across it 1.96 each on average. These counts move charge from anions to cations, so they compare only between sites with like neighbours, and to about 0.03 electron. In our tests an imbalance of under 0.2 electron followed the gradient poorly.", "The remaining notes are on the crystal's structure and ground state.", "The crystal lies 9 meV per atom above another structure of this formula, one built by analogy with a form of MgSnF₆, in space group R-3."]}, "run_times": {"this_property": ["r²SCAN single point with electric field gradients (8 atoms, 7×7×7 k-mesh): 3 s on 4 vCPUs (AMD EPYC).", "r²SCAN single point (8 atoms, 7×7×7 k-mesh): 3 s on 4 vCPUs (AMD EPYC).", "Together these used 24 vCPU-seconds."]}}